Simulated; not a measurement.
{"property": "cleavage with guests", "host": "Ir", "host_structure": "fcc", "plane": "(1 1 1)", "guest": "Al on Ir sites", "coverage": "3.91 per nm², which is 1 in 4 of the plane's own cells", "series": ["The cleavage of fcc Ir on (1 1 1), with guests on Ir sites, 1 in 4 cells", "The cleavage of fcc Ir on (1 1 1), with Al on Ir sites"], "definition": "The guests lie in an ordered sheet at the cut. The work of separation is the energy to part the crystal at a cut, per unit area, and so is the sum of the two new faces' energies. The rigid one moves the two sides apart with no atom relaxed, and the traction is its slope with the opening. The relaxed work's change for each guest is the guest's energy on the new face less that in the crystal, which is the segregation energy in Rice and Wang's theory of embrittlement. A negative one weakens the crystal. The number of guests is fixed, as in a fast fracture, and every cell is neutral. The relaxed work takes them from their lowest form in the crystal to their lowest on a face, and the rigid one parts the crystal as it has relaxed around them. The rigid values are those of one cut. The cut one layer further along, or one that leaves the guests on the other half, can be weaker. Other defects of the same atoms in the crystal, such as an interstitial guest beside a vacancy, weren't searched, and may be lower. The z axis is the plane's normal, so a slab's upper face is (1 1 1).", "method": "r²SCAN in VASP 6.6.1 (a patched build), on 28 sites that are 15.5 Å thick, in a cell of 5.44 × 5.44 Å at 60°, with about 12.5 Å of vacuum once they're apart. The learned potential PET-MAD ranked the plane's cuts, of which r²SCAN's lowest was taken, and searched the clean faces for a reconstruction in this cell. It then relaxed the guest from the faces' outermost Ir sites, and from each sort of Ir site in the crystal, in 22 relaxations. r²SCAN relaxed the lowest forms, and every value and structure here is DFT's. In the crystal the plane's lattice and the cell's lean were held, and its height relaxed on the coarser mesh, so the traction at no opening isn't quite zero. The guest was given no moment of its own in its relaxations. In the guest's relaxations, the host's own atoms were given moments only on a face whose clean form has some. Proposed forms in which a layer peels off, or a whole dense plane of a clean face slides onto other sites, were left out, since in a metastable crystal they begin another phase. The slab's middle, with 4 of its atoms, was held as in the crystal. The rest was relaxed on 25 k-points, and the energy is on 75 k-points, with Methfessel–Paxton smearing of 0.16 eV and, where its faces differ, a dipole correction. A relaxation had that only if the slab has a gap and its two vacuum levels differ by over 1 eV. The closed cell has the same points in the plane, and its cut was opened by lengthening its third vector, with fewer points along that as it opens, which can move the curve's tail by up to 3% of the work. All values are from plane waves to 600 eV and the PAW datasets Ir_sv_GW and Al. Stresses were corrected for the basis's Pulay stress. Moments, parallel on each face, were tried on any d elements among the atoms that lose bonds. A magnetic state is given if it's over 4 meV lower, so where moments are just setting in, a traction can be too high by a few per cent of the peak. PBEsol, RPBE and r²SCAN+rVV10 repeated the key energies, and the traction at r²SCAN's peak, as single points on its structures, strained to their own lattices, but for r²SCAN+rVV10, which is on r²SCAN's. The other functionals had the starting moments of r²SCAN's magnetic states, and tried no others. Bader's charges are from critic2. Neighbours are listed out to 3.32 Å, or to 1.22 times the nearest one's distance if that is more, and gaps are those on the k-mesh. There is no spin–orbit coupling, zero-point motion or temperature.", "known_errors": "On the cases calculated so far, the main method missed its check against published measurements, most of them taken from abstracts or at second hand: against solutes' measured enthalpies of segregation to elements' surfaces, the sign was right in 63 of 69. The size was off by 85% (0.33 eV) at the median of 30, and typically 1.7 times the measured one, and the order was right in 87% of the pairs whose measurements differ by over 30%. In a few tests, a finer k-mesh, a thicker slab or single points in a second code, our DFT code, moved a guest's change in the relaxed work by about 0.01 eV, or under 1% of its cell's work. A harder search of 9 random cases moved none by over 0.01 eV. Those forms are included, but a face, or a guest on a site, may have a lower one too. The changes in the rigid work and the traction depend far more on the guest's form, and on how it lies to the cut: with N in AlN, two equally low forms give the first as 0.0 and −1.0 eV. ", "change_in_the_relaxed_work_eV_per_guest": {"r2SCAN": -0.04, "PBEsol": -0.13, "RPBE": 0.0, "r2SCAN+rVV10": -0.15}, "agreement_on_that_change": "A method is within 0.03 eV of zero, so the sign is unsure. The methods span 0.15 eV, or 188% of their mean size.", "change_in_the_relaxed_work_percent": {"r2SCAN": -0.5, "PBEsol": -1.6, "RPBE": 0.0, "r2SCAN+rVV10": -1.5}, "change_in_the_rigid_work_eV_per_guest": {"r2SCAN": 0.0, "PBEsol": -0.08, "RPBE": 0.04, "r2SCAN+rVV10": -0.1}, "change_in_the_peak_traction_percent": {"r2SCAN": -2.4, "PBEsol": -4.5, "RPBE": -3.2, "r2SCAN+rVV10": -2.9}, "agreement_on_the_traction's_change": "The methods agree on the sign. They span 2.1 percentage points, or 65% of their mean size.", "relaxed_work_of_separation_J_per_m2": {"with_guests": {"r2SCAN": 5.01, "PBEsol": 5.24, "RPBE": 4.15, "r2SCAN+rVV10": 5.81}, "clean": {"r2SCAN": 5.04, "PBEsol": 5.33, "RPBE": 4.15, "r2SCAN+rVV10": 5.9}}, "peak_traction_GPa": {"with_guests": {"r2SCAN": 41.4, "PBEsol": 42.7, "RPBE": 36.1, "r2SCAN+rVV10": 43.8}, "clean": {"r2SCAN": 42.5, "PBEsol": 44.7, "RPBE": 37.3, "r2SCAN+rVV10": 45.1}}, "cut": {"bonds_broken_in_the_cell": "12 Ir–Ir of 2.72 Å", "outermost_atoms": "4 Ir on both faces", "gap_between_its_atomic_planes_ang": 2.22}, "perfect_crystal_r2SCAN": {"space_group": "Fm-3m (225)", "conventional_cell_to_which_the_indices_refer": {"a_ang": 3.843}, "atoms": [{"element": "Ir", "neighbours_ang": "12 Ir at 2.718", "bader_charge_e": 0.0}]}, "guest_in_the_crystal_r2SCAN": {"distance_from_the_cut's_middle_ang": 1.1, "neighbours_ang": "12 Ir at 2.715", "bader_charge_e": 2.25, "expansion_along_the_normal_on_the_coarser_mesh_ang": 0.01, "that_on_the_finer_mesh_estimated_from_its_remaining_stress_ang": -0.01, "starts_on_the_coarser_mesh": [{"start": "one of the search's", "ended": "as the one given"}], "structure": {"cell_ang": [[5.435, 0.0, 0.0], [2.718, 4.707, 0.0], [-2.718, -1.569, 15.54]], "atoms_ang": ["Ir 1.359 0.785 1.091", "Ir 2.719 1.570 3.322", "Ir 4.077 2.354 5.548", "Ir 5.436 3.138 7.775", "Ir 6.794 3.923 9.971", "Ir 8.149 4.705 12.220", "Ir 2.714 3.140 1.100", "Ir 4.077 3.921 3.322", "Ir 5.436 4.707 5.545", "Ir 6.794 5.492 7.775", "Ir 8.154 6.276 9.998", "Ir 9.512 7.065 12.220", "Ir 10.871 7.845 14.430", "Ir 4.077 0.780 1.100", "Ir 5.434 1.570 3.322", "Ir 6.794 2.354 5.545", "Ir 8.153 3.138 7.775", "Ir 9.512 3.924 9.998", "Ir 10.875 4.705 12.220", "Ir 12.230 5.492 14.430", "Ir 5.439 3.140 1.100", "Ir 6.794 3.923 3.349", "Ir 8.153 4.707 5.545", "Ir 9.512 5.492 7.772", "Ir 10.870 6.276 9.998", "Ir 12.230 7.061 12.229", "Ir 13.589 7.845 14.430", "Al 9.512 5.492 14.430"]}}, "guest_on_a_face_r2SCAN": {"face": "upper", "height_over_the_host's_outermost_atom_ang": 0.11, "neighbours_ang": "6 Ir at 2.720, 3 Ir at 2.751", "bader_charge_e": 1.98, "work_function_eV": {"upper_face": 5.29, "lower_face": 5.53}, "starts_on_the_coarser_mesh": [{"start": "one of the search's", "ended": "as the one given"}], "structure": {"cell_ang": [[5.435, 0.0, 0.0], [2.718, 4.707, 0.0], [0.0, 0.0, 25.8]], "atoms_ang": ["Ir 1.359 0.784 6.297", "Ir 2.720 1.570 8.459", "Ir 4.077 2.353 10.679", "Ir 5.436 3.138 12.907", "Ir 6.795 3.922 15.102", "Ir 8.161 4.711 17.355", "Ir 2.717 3.138 6.300", "Ir 4.077 3.920 8.459", "Ir 5.435 4.707 10.673", "Ir 6.795 5.491 12.907", "Ir 8.155 6.275 15.136", "Ir 9.512 7.052 17.355", "Ir 10.880 7.840 19.507", "Ir 4.077 0.783 6.300", "Ir 5.434 1.570 8.459", "Ir 6.795 2.352 10.673", "Ir 8.154 3.138 12.907", "Ir 9.512 3.924 15.136", "Ir 10.864 4.711 17.355", "Ir 12.230 5.501 19.507", "Ir 5.437 3.138 6.300", "Ir 6.795 3.922 8.469", "Ir 8.154 4.707 10.673", "Ir 9.512 5.491 12.907", "Ir 10.870 6.275 15.136", "Ir 12.230 7.060 17.370", "Ir 13.580 7.840 19.507", "Al 9.512 5.491 19.621"]}}, "clean_slab_r2SCAN": {"work_function_eV": 5.52, "largest_move_from_the_crystal's_sites_ang": 0.06}, "rigid_opening_with_guests_r2SCAN": {"columns": ["opening_ang", "energy_J_per_m2", "traction_GPa"], "rows": ["0 | 0.0 | 0.4", "0.25 | 0.537 | 35.6", "0.45 | 1.33 | 41.4", "0.65 | 2.138 | 38.4", "0.9 | 3.001 | 30.4", "1.4 | 4.12 | 15.5", "2.2 | 4.834 | 4.48", "apart | 5.118 | –"]}, "rigid_opening_clean_r2SCAN": {"columns": ["opening_ang", "energy_J_per_m2", "traction_GPa"], "rows": ["0 | 0.0 | 0.13", "0.25 | 0.559 | 36.9", "0.45 | 1.374 | 42.5", "0.65 | 2.193 | 38.8", "0.9 | 3.059 | 30.3", "1.4 | 4.162 | 15.0", "2.2 | 4.844 | 4.21", "apart | 5.117 | –"]}, "run_times": ["r²SCAN relaxation of the crystal, in VASP (1 atoms): 229 s on 16 vCPUs (AMD EPYC).", "a search of cuts and their faces on the learned potential PET-MAD (7 atoms): 72 s on 16 vCPUs (Intel Xeon).", "r²SCAN relaxation of a slab, in VASP (7 atoms): 129 s on 16 vCPUs (AMD EPYC).", "r²SCAN trial of moments, in VASP (7 atoms): 237 s on 16 vCPUs (Intel Xeon).", "r²SCAN relaxation of a slab, from a shake, in VASP (7 atoms): 463 s on 16 vCPUs (Intel Xeon).", "a search of faces in a wider cell on the learned potential PET-MAD (28 atoms): 228 s on 16 vCPUs (AMD EPYC).", "r²SCAN relaxation of a slab, in VASP, 2 runs (28 atoms): 318 to 1,013 s each on 32 vCPUs (AMD EPYC).", "r²SCAN trial of moments, in VASP (28 atoms): 802 s on 32 vCPUs (AMD EPYC).", "r²SCAN relaxation of a slab, from a shake, in VASP (28 atoms): 2,228 s on 32 vCPUs (AMD EPYC).", "a search of a guest's sites on the learned potential PET-MAD (28 atoms): 85 s on 16 vCPUs (AMD EPYC).", "r²SCAN single point of the closed cell, in VASP, 3 runs (28 atoms): 291 to 1,167 s each on 32 vCPUs (AMD EPYC).", "r²SCAN single point of a slab, in VASP, 4 runs (28 atoms): 867 to 4,199 s each on 32 vCPUs (AMD EPYC, Intel Xeon).", "r²SCAN single point of a partly opened cut, in VASP, 12 runs (28 atoms): 589 to 1,535 s each on 32 vCPUs (AMD EPYC, Intel Xeon).", "PBEsol relaxation of the crystal, in VASP (1 atoms): 30 s on 16 vCPUs (AMD EPYC).", "PBEsol single point of the closed cell, in VASP, 2 runs (28 atoms): 295 to 411 s each on 32 vCPUs (AMD EPYC).", "PBEsol single point of a slab, in VASP, 4 runs (28 atoms): 320 to 1,178 s each on 32 vCPUs (AMD EPYC, Intel Xeon).", "PBEsol single point of a partly opened cut, in VASP, 2 runs (28 atoms): 283 to 346 s each on 32 vCPUs (AMD EPYC, Intel Xeon).", "RPBE relaxation of the crystal, in VASP (1 atoms): 33 s on 16 vCPUs (AMD EPYC).", "RPBE single point of the closed cell, in VASP, 2 runs (28 atoms): 279 to 282 s each on 32 vCPUs (AMD EPYC).", "RPBE single point of a slab, in VASP, 4 runs (28 atoms): 313 to 889 s each on 32 vCPUs (AMD EPYC, Intel Xeon).", "RPBE single point of a partly opened cut, in VASP, 2 runs (28 atoms): 340 to 412 s each on 32 vCPUs (AMD EPYC).", "r²SCAN+rVV10 single point of the closed cell, in VASP, 2 runs (28 atoms): 389 to 835 s each on 32 vCPUs (Intel Xeon).", "r²SCAN+rVV10 single point of a slab, in VASP, 4 runs (28 atoms): 949 to 1,569 s each on 32 vCPUs (AMD EPYC, Intel Xeon).", "r²SCAN+rVV10 single point of a partly opened cut, in VASP, 2 runs (28 atoms): 936 to 1,036 s each on 32 vCPUs (AMD EPYC, Intel Xeon).", "r²SCAN relaxation of the crystal with its guest, in VASP (28 atoms): 609 s on 32 vCPUs (AMD EPYC)."]}